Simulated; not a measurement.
{"formula": "BaGa2Br8", "space_group": "P2/c", "property": "Bader charges", "method": {"name": "r²SCAN+rVV10, with Bader's analysis of the density", "program": "our DFT code", "known_error": "In our tests on over 100 crystals, our DFT code's and VASP's mean charges of an element differed by 0.01 e in the median, and by about 0.3 e at most, in perchlorates, where our DFT code's match a calculation with all the electrons."}, "notes": ["A Bader charge is not an oxidation state: in a salt it's usually smaller, and in an alloy it also counts how the atoms share the space.", "Our own script averages the atoms' charges, and gives any maximum of the density on a bond between two like atoms of a non-metal or metalloid to those atoms.", "The remaining notes are on the crystal's structure and ground state.", "The gap of a halide in r²SCAN+rVV10 is typically 25 to 35% too narrow, by our tests."], "caution": "The crystal's structure or ground state is in some doubt; see the notes after the results.", "values": {"mean_charges_e": {"Ba": 1.58, "Ga": 1.41, "Br": -0.55}, "mean_basin_volumes_Å3": {"Ba": 27.7, "Ga": 12.5, "Br": 39.6}}, "structure": {"cell": {"a": 8.077, "b": 7.394, "c": 13.149, "beta": 103.19}, "sites": [["Ba", "2e", 0, 0.1366, 0.25], ["Ga", "4g", 0.2084, 0.2811, 0.947], ["Br", "4g", 0.0812, 0.2107, 0.6068], ["Br", "4g", 0.2688, 0.4297, 0.3937], ["Br", "4g", 0.2927, 0.2795, 0.1296], ["Br", "4g", 0.3591, 0.0693, 0.8715]], "relaxed_in": "r²SCAN+rVV10", "starting_structure": "a guess, made by putting other elements into another crystal's structure, and relaxing or resizing it with learned potentials"}, "ground_state": {"method": "r²SCAN+rVV10", "program": "our DFT code", "energy_above_hull_meV_per_atom": 0, "magnetic_order": "none"}, "notes_on_the_results": {"notes": ["The basins leave out 3% of the cell, where the density is under 0.001 electrons per bohr³.", "The remaining notes are on the crystal's structure and ground state.", "Learned potentials relaxed some other structures of this formula and put them higher, and DFT didn't calculate them, so one may still be lower."]}, "run_times": {"this_property": ["Our DFT code, r²SCAN+rVV10 single point with Bader charges (22 atoms, 60 k-points): 28 s on 16 vCPUs (Intel Xeon)."]}}